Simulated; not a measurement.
{"formula": "Ra2IBrF2", "space_group": "P4mm", "property": "orbital make-up of the electronic states", "method": {"name": "r²SCAN+rVV10, with Löwdin's projections of the states", "program": "our DFT code", "known_error": "In our tests on 61 crystals, our DFT code and VASP agreed within 0.05 eV on a centre and 1 point on a share nine times in ten, but another choice of orbitals often changes a share by 10 to 60% of itself, and typically moves a centre by 0.1 eV, or by 0.3 for an early metal's d and 0.7 for a metal's p."}, "notes": ["Our DFT code projects the states on free atoms' orbitals, made orthogonal by Löwdin's method, and our own script averages over energy, so counts and shares are approximate.", "A shell's centre is the mean energy of the middle 80% of its filled states, over all its element's atoms, and its marks are the means around their 10% and 90% points. Its count includes its share of the bonds, so a formally empty shell has one too.", "What a shell has below the lowest energy that is counted, as in the 2s bands of N, O and F, is left out, so its count can be short.", "Energies are from the valence-band top, and states are counted down to −12 eV. A shell may have gaps between its marks, so its centre is a mean and needn't be a level. Weight in a distant band can pull a mark far out, and the centre too.", "The shares of the highest filled and the lowest empty state are means over any states that are degenerate with them. Those within 0.3 eV can differ, since a flatter band nearby can outweigh that state.", "The rest of the states lies in shells that aren't named, such as most elements' outer s, or in no orbital, as between the atoms. Most metals' empty p shells aren't projected on, so their neighbours' counts and shares take in part of that weight.", "The empty d shell of Ra is projected on for the shares, and not for the counts.", "The d shell of Ra is wide enough to take in part of the neighbours' states, so its weight in the filled states can be too high.", "These states are calculated without spin–orbit coupling, which would split Br 4p and I 5p.", "The remaining notes are on the crystal's structure and ground state.", "Nearly all the compounds of Ra from which the hull is built are copies of like elements' compounds, so a missing competing phase is likelier than usual.", "The gap of a halide in r²SCAN+rVV10 is typically 25 to 35% too narrow, by our tests.", "With spin–orbit coupling a gap in r²SCAN+rVV10 is usually too narrow, so it needn't be nearer the real one than the gap without."], "values": {"filled_shells": {"I 5p": {"electrons_per_atom": 5.7, "centre_eV": -0.64, "lower_mark_eV": -1.6, "upper_mark_eV": -0.2}, "Br 4p": {"electrons_per_atom": 5.8, "centre_eV": -0.89, "lower_mark_eV": -1.6, "upper_mark_eV": -0.3}, "F 2p": {"electrons_per_atom": 5.8, "centre_eV": -3.03, "lower_mark_eV": -3.8, "upper_mark_eV": -2.6}}, "shares_within_0.3_eV_of_the_valence_band_top_percent": {"I 5p": 60, "Br 4p": 30, "Ra 6d": 4, "F 2p": 3, "the rest": 2}, "shares_within_0.3_eV_of_the_conduction_band_bottom_percent": {"Ra 6d": 70, "F 2p": 1, "I 5p": 1, "the rest": 28}, "shares_of_the_highest_filled_state_percent": {"I 5p": 70, "Br 4p": 24, "F 2p": 3, "Ra 6d": 2, "the rest": 2}, "shares_of_the_lowest_empty_state_percent": {"Ra 6d": 74, "the rest": 26}}, "structure": {"cell": {"a": 4.715, "c": 7.822}, "sites": [["Ra", "1a", 0, 0, 0], ["Ra", "1b", 0.5, 0.5, 0.3593], ["I", "1a", 0, 0, 0.5402], ["Br", "1b", 0.5, 0.5, 0.852], ["F", "2c", 0.5, 0, 0.183]], "relaxed_in": "r²SCAN+rVV10", "starting_structure": "a guess, made by putting other elements into another crystal's structure, with its cell estimated from like compounds, by learned potentials and a fit to DFT's volumes"}, "ground_state": {"method": "r²SCAN+rVV10", "program": "our DFT code", "energy_above_hull_meV_per_atom": 11, "magnetic_order": "none"}, "run_times": {"this_property": ["Our DFT code, r²SCAN+rVV10 single point with density of states, 2 runs (6 atoms, 144 k-points, 1,008-point k-mesh for the density of states): 14 to 21 s each on 16 vCPUs (Intel Xeon).", "Of these, the runs added for the analysis of the shells (methods run: r²SCAN+rVV10) used 3.7 vCPU-minutes.", "Of these, the runs added for the analysis of the band edges (methods run: r²SCAN+rVV10) used 5.6 vCPU-minutes.", "A calculation may also rest on runs that weren't added for it."]}}